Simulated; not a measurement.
{"material": "Cmcm YSi(010) on C222₁ BaNb₂O₆(001)", "family": "metals on semiconductors and insulators", "design": {"substrate": "BaNb2O6", "film": "YSi", "fit": 1}, "method": "One abrupt interface between two stoichiometric slabs in vacuum, at 0 K, with the film strained to the substrate. Indices are on the axes of each space group's standard setting. Each crystal was relaxed beforehand in r²SCAN+rVV10 in VASP. The learned potential PET-MAD ranked its faces and endings, and with D3 chose the arrangement, and but for magnetic metals and some other magnets set the film's thinning and inner displacements and each slab's far face, which DFT holds as they are. r²SCAN+rVV10 in our DFT code (PAW, 480 eV, dipole correction) relaxed up to 6 Å on each side of the interface, and the same atoms of each slab alone, for up to three pairs of endings. The values are those of the pair with the highest work of separation less the cost of its two cuts, which is the potential's less what the bare slabs gain in DFT. Band edges are those of the unstrained bulk crystals in HSE06, plus any spin–orbit shift from r²SCAN in VASP, lined up by the atoms' potentials in each slab's middle, and followed to the interface along any field there.", "check_against_measurements": {"summary": "The barriers were compared with published measurements on 249 pairs, whatever face was measured and with a pair's two barriers related by its measured gap, and were 0.45 eV off for electrons and 0.53 for holes (root mean square), with the largest misses on wide gaps. Their differences between two substrates under one metal beat predicting none, though for electrons only narrowly without the gaps of over 5 eV, but those between two metals on one substrate didn't: they were 0.44 eV off against 0.38, though 70% of those measured at 0.2 eV or more had the right sign. The works were compared with those of 62 pairs, mostly from liquid drops on ceramics or glass and then raised by 28% (the median by which the solid metals' calculated surface energies exceed their liquids' measured surface tensions), and were 0.76 J/m² too high on average, most of all on nitrides, SiC and diamond, and their differences were worse than predicting none (1.04 against 0.54 J/m²). The dipole is unchecked. Where two metals' barriers were calculated to differ by 0.65 eV or more, the measured difference was typically a third of that, so a ranking of metals is the calculation's, and may not hold in real contacts. The 25 electron barriers that were calculated at 0.6 eV or less, with 1.5 eV or more for holes, were 0.5 eV too low on average. About a fifth of the library was added after this comparison: most of its magnets, ordered alloys and semimetals, every crystal of over 24 atoms, and those with Pr, Nd or a noble gas. Eleven electron barriers with those metals, seven of them Cr's, were then 0.77 eV off, or 0.43 without Cr on BN, which was 2.2 eV too low. Three more were stopped unfinished.", "properties": {"electron barrier": {"bar": "missed, with an error in a change of substrate of 0.63 eV, against a bar of 0.40 and 1.31 for predicting no change", "least_change_taken_as_resolved": "0.65 eV"}, "hole barrier": {"bar": "missed, with an error in a change of substrate of 0.80 eV, against a bar of 0.40 and 1.71 for predicting no change", "least_change_taken_as_resolved": "0.8 eV"}}, "failed": {"a barrier's change between two metals on one substrate": "an error of 0.44 eV, against a bar of 0.40 and 0.38 for predicting no change", "work of separation": "an error in a change of 1.04 J/m², against a bar of 0.45 and 0.54 for predicting no change"}}, "known_limit": "Against measurements of liquid metals on crystals with a gap, this method's works of separation did worse than predicting no change. They are those of ideal, clean faces, and can be many times the measured ones, above all on diamond, SiC and nitrides.", "warnings": ["Only those faces of BaNb₂O₆ that have small cells were tried, so it may have one of lower energy.", "Nothing tests how far the two crystals would react in time, or whether this interface could be grown. Other faces, endings or oxygen contents can give very different values."], "substrate": {"formula": "BaNb2O6", "space_group": "C222_1", "lattice_lengths_A": [7.748, 12.237, 10.291], "face": "(001)", "cells_in_the_ending": 1, "outer_planes_before_relaxing": "O₃, Nb₂ at 0.4 Å, O at 0.9 Å, O₂ at 1.2 Å", "on_the_relaxed_bare_face": "each element's outermost atom lies at a depth of 0.0 Å for O, 0.6 Å for Nb and 4.0 Å for Ba", "hse06_gap_eV": 4.34, "r2scan_rvv10_gap_without_spin_orbit_coupling_eV": 3.36, "spin_orbit_coupling_included": true, "bare_ionisation_energy_eV": 7.89, "bare_electron_affinity_eV": 3.55}, "film": {"formula": "YSi", "space_group": "Cmcm", "lattice_lengths_A": [4.276, 10.526, 3.837], "face": "(010)", "cells_in_the_ending": 1, "outer_planes_before_relaxing": "Y, Si at 0.7 Å, Si at 2.3 Å, Y at 3.0 Å", "on_the_relaxed_bare_face": "each element's outermost atom lies at a depth of 0.0 Å for Y and 0.7 Å for Si", "note": "The lattice lengths are the unstrained crystal's, and the bare levels the strained film's.", "bare_work_function_eV": 2.5}, "fit": "6 cells of YSi(010) on 2 of BaNb₂O₆(001), with [001] along [100], in 94.8 Å² and 216 atoms; the film is strained by +1.0% and −4.6% in the plane and +1.0% along its normal", "values": {"electron_barrier_eV": 0.38, "hole_barrier_eV": 3.96, "work_of_separation_J_per_m2": 2.2, "shortest_distance_across_A": 2.16, "interface_dipole_eV": -1.43}, "standard_errors": {}, "definitions": {"electron_barrier_eV": "The substrate's conduction edge less the Fermi level.", "hole_barrier_eV": "The Fermi level less the substrate's valence edge.", "work_of_separation_J_per_m2": "The energy to part the interface into two relaxed slabs, with the film still strained.", "shortest_distance_across_A": "The shortest distance between an atom of the substrate and one of the film.", "interface_dipole_eV": "How far joining raises the film's levels against the substrate's, from where a common vacuum level puts them."}, "search": ["the learned potential PET-MAD, with D3's dispersion, relaxed 30 placings of 3 pairs of endings, and has a work of separation of 2.46 J/m² for this one", "BaNb₂O₆ ends, before relaxing and in one cell of its face, in O₃, Nb₂ at 0.4 Å, O at 0.9 Å, O₂ at 1.2 Å", "YSi ends, before relaxing and in one cell of its face, in Y, Si at 0.7 Å, Si at 2.3 Å, Y at 3.0 Å"], "other_endings": ["in the same DFT with BaNb₂O₆ ending in BaO, O₃ at 1.4 Å, Nb₂ at 1.8 Å, O at 2.2 Å (the cut goes through a plane of Ba₂O₂, and leaves it partly filled, with BaO), which ranks 1.35 J/m² behind: electron barrier 0.25 eV, hole barrier 4.09 eV, dipole +0.00 eV and work of separation 0.85 J/m², with a bare ionisation energy of 6.60 eV for BaNb₂O₆ and Y–O nearest across (its joined cell's furthest atom, of O, moved 1.65 Å; less sure, for charge in r²SCAN's own bands, a rearranged joined cell and the start of a reaction or of mixing)", "in the same DFT with BaNb₂O₆ ending in BaO, O₃ at 1.4 Å, Nb₂ at 1.8 Å, O at 2.2 Å (the cut goes through a plane of Ba₂O₂, and leaves it partly filled, with BaO), which ranks 1.35 J/m² behind: electron barrier 0.24 eV, hole barrier 4.10 eV, dipole +0.02 eV and work of separation 0.85 J/m², with a bare ionisation energy of 6.59 eV for BaNb₂O₆ and Y–O nearest across (its joined cell's furthest atom, of O, moved 1.64 Å; less sure, for charge in r²SCAN's own bands, a rearranged joined cell and the start of a reaction or of mixing)"], "bonding": "shortest distance across 2.16 Å (Y–O, the film's atom first); contacts within 1.17 times their covalent radii and 0.7 Å of both atoms' shortest: Y–O 17.9 per nm² at 2.16–2.53 Å, Si–Nb 4.2 per nm² at 2.59–2.91 Å, Y–Nb 2.1 per nm² at 3.06–3.08 Å", "structure": {"cell_A": [[4.145, 6.546, 0.0], [-10.339, 6.546, 0.0], [0.0, 0.0, 48.0]], "symbols": "O Ba Ba O O O O Nb Nb O O O O Nb Nb O O O O Ba Ba O O O O Nb Nb O O O O Nb Nb O O O O Ba Ba O O O O Nb Nb O O O O Nb Nb O O O O Ba Ba O O O O Nb Nb O O O O Nb Nb O O O O Ba Ba O O O O Nb Nb O O O O Nb Nb O O O O Ba Ba O O O O Nb Nb O O O O Nb Nb O O O O Ba Ba O O O O Nb Nb O O O O Nb Nb O O O O Ba Ba O O O O Nb Nb O O O O Nb Nb O O O Y Si Si Y Y Si Si Y Y Si Si Y Y Si Si Y Y Si Si Y Y Si Si Y Y Si Si Y Y Si Si Y Y Si Si Y Y Si Si Y Y Si Si Y Y Si Si Y Y Si Si Y Y Si Si Y Y Si Si Y Y Si Si Y Y Si Si Y Y Si Si Y", "substrate_atoms": 144, "positions_from_the_learned_potential_A": [[-8.52, 7.92, 6.84], [-3.71, 6.96, 7.23], [1.17, 3.89, 7.3], [-6.64, 10.85, 6.82], [-1.51, 5.54, 8.17], [-1.17, 2.79, 8.19], [1.12, 6.44, 8.2], [-5.77, 10.56, 8.42], [-7.84, 7.35, 8.46], [-7.06, 9.06, 8.91], [3.27, 5.26, 9.35], [0.77, 1.32, 9.37], [0.78, 4.1, 9.81], [-0.41, 2.67, 10.2], [1.64, 5.95, 10.21], [-5.04, 10.31, 10.49], [-7.35, 6.68, 10.5], [-4.75, 7.6, 10.56], [2.13, 5.18, 11.96], [-2.35, 6.07, 11.96], [-6.94, 8.98, 11.96], [0.37, 2.4, 11.96], [-4.74, 7.6, 13.33], [-5.02, 10.35, 13.41], [-7.34, 6.64, 13.42], [-0.51, 2.47, 13.74], [1.6, 5.69, 13.78], [0.84, 4.05, 14.18], [0.8, 1.27, 14.53], [3.37, 5.32, 14.53], [-7.04, 9.04, 14.88], [-5.88, 10.42, 15.28], [-7.89, 7.14, 15.32], [-1.2, 2.75, 15.65], [1.17, 6.43, 15.65], [-1.44, 5.51, 15.73], [-8.33, 7.91, 17.1], [-3.85, 7.02, 17.1], [0.75, 4.11, 17.1], [-6.57, 10.69, 17.11], [-1.45, 5.49, 18.48], [-1.17, 2.74, 18.56], [1.14, 6.45, 18.56], [-5.69, 10.63, 18.89], [-7.79, 7.4, 18.93], [-7.03, 9.04, 19.33], [3.34, 5.28, 19.68], [-9.56, 7.78, 19.68], [0.84, 4.06, 20.03], [-0.32, 2.67, 20.43], [1.7, 5.95, 20.47], [-4.99, 10.34, 20.79], [-7.36, 6.66, 20.8], [-4.75, 7.59, 20.88], [2.11, 5.23, 22.43], [-2.29, 6.07, 22.15], [-6.97, 9.03, 22.15], [0.37, 2.39, 22.41], [-4.85, 7.63, 23.56], [-5.07, 10.4, 23.73], [-7.4, 6.72, 23.71], [-0.32, 2.5, 24.25], [1.7, 5.85, 24.23], [0.94, 4.03, 24.8], [0.93, 1.49, 25.62], [3.22, 5.16, 25.66], [-6.76, 8.93, 25.51], [-5.54, 10.44, 25.77], [-7.55, 7.16, 25.8], [-1.45, 2.73, 25.96], [0.94, 6.66, 26.07], [-1.47, 5.53, 25.66], [-1.27, 7.92, 6.84], [-0.61, 0.41, 7.23], [-6.07, 3.89, 7.3], [-3.54, 4.3, 6.82], [-4.61, 12.09, 8.17], [-4.26, 9.33, 8.19], [-6.12, 6.44, 8.2], [-2.68, 4.02, 8.42], [-0.6, 7.35, 8.46], [-3.96, 2.52, 8.91], [-3.97, 5.26, 9.35], [-2.32, 7.86, 9.37], [-6.46, 4.1, 9.81], [-3.5, 9.22, 10.2], [-5.6, 5.95, 10.21], [-1.95, 3.77, 10.49], [-0.11, 6.68, 10.5], [-1.65, 1.05, 10.56], [-5.11, 5.18, 11.96], [-9.59, 6.07, 11.96], [0.3, 8.98, 11.96], [-2.72, 8.95, 11.96], [-1.65, 1.05, 13.33], [-1.92, 3.81, 13.41], [-0.1, 6.64, 13.42], [-3.61, 9.01, 13.74], [-5.64, 5.69, 13.78], [-2.26, 10.6, 14.18], [-2.29, 7.81, 14.53], [-3.88, 5.32, 14.53], [0.2, 9.04, 14.88], [-2.78, 3.88, 15.28], [-0.65, 7.14, 15.32], [-4.3, 9.3, 15.65], [-6.08, 6.43, 15.65], [-8.68, 5.51, 15.73], [-1.09, 7.91, 17.1], [3.4, 7.02, 17.1], [-2.35, 10.66, 17.1], [-3.47, 4.15, 17.11], [-4.55, 12.04, 18.48], [-4.27, 9.29, 18.56], [-6.1, 6.45, 18.56], [-2.59, 4.08, 18.89], [-0.55, 7.4, 18.93], [-3.94, 2.5, 19.33], [-3.9, 5.28, 19.68], [-2.32, 7.78, 19.68], [-6.4, 4.06, 20.03], [-3.41, 9.21, 20.43], [-5.54, 5.95, 20.47], [-1.9, 3.79, 20.79], [-0.12, 6.66, 20.8], [2.49, 7.59, 20.88], [-5.21, 5.07, 22.18], [-9.58, 6.09, 22.12], [-3.9, 2.52, 22.11], [-2.66, 9.01, 22.22], [-1.16, 0.74, 24.0], [-1.83, 3.57, 23.66], [0.15, 6.81, 23.72], [-3.66, 9.03, 23.87], [-5.73, 5.74, 23.89], [-2.3, 10.63, 24.53], [-2.28, 7.73, 24.4], [-3.83, 5.23, 24.31], [-4.13, 2.68, 25.53], [-2.79, 4.15, 25.4], [-0.82, 7.44, 25.53], [-3.93, 9.12, 25.88], [-5.68, 6.22, 25.88], [-8.46, 5.42, 26.03], [-3.4, 9.12, 41.18], [-2.71, 6.39, 40.51], [-1.67, 8.03, 38.96], [-0.98, 5.3, 38.22], [-1.67, 8.03, 35.94], [-4.43, 7.49, 35.22], [0.05, 6.94, 33.64], [-2.71, 6.4, 32.92], [-3.39, 9.14, 30.47], [-2.71, 6.39, 29.72], [-1.64, 8.02, 28.17], [-0.8, 5.26, 27.73], [0.05, 6.94, 41.18], [0.74, 4.21, 40.51], [1.77, 5.85, 38.96], [-7.88, 9.66, 38.22], [1.78, 5.85, 35.94], [-0.98, 5.3, 35.22], [-6.84, 11.3, 33.64], [0.74, 4.21, 32.92], [0.02, 6.97, 30.66], [0.77, 4.2, 30.11], [1.82, 5.79, 28.7], [1.97, 3.38, 26.78], [-6.84, 11.3, 41.18], [-6.16, 8.57, 40.51], [-5.12, 10.21, 38.96], [-4.43, 7.48, 38.22], [-5.11, 10.21, 35.94], [-7.87, 9.67, 35.22], [-3.39, 9.12, 33.64], [-6.15, 8.58, 32.92], [-6.8, 11.3, 30.7], [-6.18, 8.59, 29.9], [-5.35, 10.25, 28.37], [-4.54, 7.51, 27.34], [-5.47, 5.85, 41.18], [-4.78, 3.12, 40.51], [-3.75, 4.76, 38.96], [-3.06, 2.03, 38.22], [-3.74, 4.76, 35.94], [-6.5, 4.21, 35.22], [-2.02, 3.67, 33.64], [-4.78, 3.12, 32.92], [-5.48, 5.83, 30.48], [-4.75, 3.11, 29.68], [-3.7, 4.71, 28.17], [-2.84, 1.88, 27.55], [-2.02, 3.67, 41.18], [-1.34, 0.94, 40.51], [-0.3, 2.57, 38.96], [-9.95, 6.39, 38.22], [-0.29, 2.58, 35.94], [-3.05, 2.03, 35.22], [-8.91, 8.03, 33.64], [-1.33, 0.94, 32.92], [-2.06, 3.68, 30.65], [-1.31, 0.94, 30.05], [-0.23, 2.6, 28.67], [-10.14, 6.52, 27.33], [-8.92, 8.03, 41.18], [-8.23, 5.3, 40.51], [-7.19, 6.94, 38.96], [-6.5, 4.21, 38.22], [-7.19, 6.94, 35.94], [-9.95, 6.39, 35.22], [-5.47, 5.85, 33.64], [-8.22, 5.3, 32.92], [-8.89, 8.0, 30.7], [-8.26, 5.32, 29.73], [-7.33, 7.13, 28.37], [-6.56, 4.18, 26.82]], "relaxed_positions_A": [[-8.52, 7.92, 6.84], [-3.71, 6.96, 7.23], [1.17, 3.89, 7.3], [-6.64, 10.85, 6.82], [-1.51, 5.54, 8.17], [-1.17, 2.79, 8.19], [1.12, 6.44, 8.2], [-5.77, 10.56, 8.42], [-7.84, 7.35, 8.46], [-7.06, 9.06, 8.91], [3.27, 5.26, 9.35], [0.77, 1.32, 9.37], [0.78, 4.1, 9.81], [-0.41, 2.67, 10.2], [1.64, 5.95, 10.21], [-5.04, 10.31, 10.49], [-7.35, 6.68, 10.5], [-4.75, 7.6, 10.56], [2.13, 5.18, 11.96], [-2.35, 6.07, 11.96], [-6.94, 8.98, 11.96], [0.37, 2.4, 11.96], [-4.74, 7.6, 13.33], [-5.02, 10.35, 13.41], [-7.34, 6.64, 13.42], [-0.51, 2.47, 13.74], [1.6, 5.69, 13.78], [0.84, 4.05, 14.18], [0.8, 1.27, 14.53], [3.37, 5.32, 14.53], [-7.04, 9.04, 14.88], [-5.88, 10.42, 15.28], [-7.89, 7.14, 15.32], [-1.2, 2.75, 15.65], [1.17, 6.43, 15.65], [-1.44, 5.51, 15.73], [-8.33, 7.91, 17.1], [-3.85, 7.02, 17.1], [0.75, 4.11, 17.1], [-6.57, 10.69, 17.11], [-1.45, 5.49, 18.48], [-1.17, 2.74, 18.56], [1.14, 6.45, 18.56], [-5.69, 10.63, 18.89], [-7.79, 7.4, 18.93], [-7.03, 9.04, 19.33], [3.34, 5.28, 19.68], [-9.56, 7.78, 19.68], [0.84, 4.06, 20.03], [-0.32, 2.67, 20.43], [1.7, 5.95, 20.47], [-4.99, 10.34, 20.79], [-7.36, 6.66, 20.8], [-4.75, 7.59, 20.88], [2.11, 5.25, 22.36], [-2.28, 6.06, 22.22], [-7.01, 9.05, 22.25], [0.33, 2.39, 22.34], [-4.89, 7.65, 23.53], [-5.07, 10.42, 23.69], [-7.41, 6.71, 23.66], [-0.39, 2.53, 24.26], [1.66, 5.87, 24.24], [0.96, 4.01, 24.71], [0.89, 1.48, 25.59], [3.21, 5.18, 25.64], [-6.91, 9.01, 25.3], [-5.59, 10.45, 25.75], [-7.57, 7.2, 25.77], [-1.46, 2.75, 25.94], [0.97, 6.69, 26.0], [-1.41, 5.5, 25.61], [-1.27, 7.92, 6.84], [-0.61, 0.41, 7.23], [-6.07, 3.89, 7.3], [-3.54, 4.3, 6.82], [-4.61, 12.09, 8.17], [-4.26, 9.33, 8.19], [-6.12, 6.44, 8.2], [-2.68, 4.02, 8.42], [-0.6, 7.35, 8.46], [-3.96, 2.52, 8.91], [-3.97, 5.26, 9.35], [-2.32, 7.86, 9.37], [-6.46, 4.1, 9.81], [-3.5, 9.22, 10.2], [-5.6, 5.95, 10.21], [-1.95, 3.77, 10.49], [-0.11, 6.68, 10.5], [-1.65, 1.05, 10.56], [-5.11, 5.18, 11.96], [-9.59, 6.07, 11.96], [0.3, 8.98, 11.96], [-2.72, 8.95, 11.96], [-1.65, 1.05, 13.33], [-1.92, 3.81, 13.41], [-0.1, 6.64, 13.42], [-3.61, 9.01, 13.74], [-5.64, 5.69, 13.78], [-2.26, 10.6, 14.18], [-2.29, 7.81, 14.53], [-3.88, 5.32, 14.53], [0.2, 9.04, 14.88], [-2.78, 3.88, 15.28], [-0.65, 7.14, 15.32], [-4.3, 9.3, 15.65], [-6.08, 6.43, 15.65], [-8.68, 5.51, 15.73], [-1.09, 7.91, 17.1], [3.4, 7.02, 17.1], [-2.35, 10.66, 17.1], [-3.47, 4.15, 17.11], [-4.55, 12.04, 18.48], [-4.27, 9.29, 18.56], [-6.1, 6.45, 18.56], [-2.59, 4.08, 18.89], [-0.55, 7.4, 18.93], [-3.94, 2.5, 19.33], [-3.9, 5.28, 19.68], [-2.32, 7.78, 19.68], [-6.4, 4.06, 20.03], [-3.41, 9.21, 20.43], [-5.54, 5.95, 20.47], [-1.9, 3.79, 20.79], [-0.12, 6.66, 20.8], [2.49, 7.59, 20.88], [-5.19, 5.08, 22.17], [-9.6, 6.11, 22.16], [-3.87, 2.49, 22.18], [-2.68, 9.0, 22.2], [-1.2, 0.76, 23.94], [-1.84, 3.62, 23.64], [0.1, 6.74, 23.65], [-3.71, 9.03, 23.87], [-5.76, 5.73, 23.91], [-2.33, 10.62, 24.51], [-2.32, 7.75, 24.42], [-3.86, 5.31, 24.35], [-4.07, 2.63, 25.37], [-2.84, 4.18, 25.42], [-0.84, 7.43, 25.52], [-4.01, 9.12, 25.86], [-5.75, 6.25, 25.86], [-8.48, 5.43, 25.94], [-3.45, 9.12, 41.19], [-2.76, 6.39, 40.51], [-1.73, 8.03, 38.97], [-1.04, 5.3, 38.22], [-1.72, 8.03, 35.94], [-4.48, 7.49, 35.22], [0.0, 6.94, 33.65], [-2.76, 6.4, 32.93], [-3.44, 9.15, 30.49], [-2.77, 6.39, 29.8], [-1.66, 8.01, 28.12], [-0.9, 5.24, 27.69], [-0.0, 6.94, 41.19], [0.68, 4.21, 40.51], [1.72, 5.85, 38.97], [-7.93, 9.67, 38.22], [1.73, 5.85, 35.94], [-1.03, 5.3, 35.22], [-6.89, 11.3, 33.65], [0.69, 4.21, 32.93], [-0.02, 6.98, 30.65], [0.71, 4.2, 30.14], [1.77, 5.78, 28.63], [1.97, 3.36, 26.78], [-6.89, 11.3, 41.19], [-6.21, 8.57, 40.51], [-5.17, 10.21, 38.97], [-4.48, 7.48, 38.22], [-5.17, 10.21, 35.94], [-7.93, 9.67, 35.22], [-3.44, 9.12, 33.65], [-6.2, 8.58, 32.93], [-6.86, 11.3, 30.71], [-6.22, 8.58, 29.96], [-5.41, 10.25, 28.36], [-4.55, 7.49, 27.36], [-5.52, 5.85, 41.19], [-4.83, 3.12, 40.51], [-3.8, 4.76, 38.97], [-3.11, 2.03, 38.22], [-3.79, 4.76, 35.94], [-6.55, 4.21, 35.22], [-2.07, 3.67, 33.65], [-4.83, 3.12, 32.93], [-5.54, 5.83, 30.5], [-4.82, 3.11, 29.72], [-3.75, 4.7, 28.14], [-2.91, 1.9, 27.5], [-2.07, 3.67, 41.19], [-1.39, 0.94, 40.51], [-0.35, 2.58, 38.97], [-10.0, 6.39, 38.22], [-0.35, 2.58, 35.94], [-3.11, 2.03, 35.22], [-8.96, 8.03, 33.65], [-1.38, 0.94, 32.93], [-2.11, 3.67, 30.66], [-1.35, 0.93, 30.05], [-0.27, 2.58, 28.63], [-10.16, 6.51, 27.29], [-8.97, 8.03, 41.19], [-8.28, 5.3, 40.51], [-7.24, 6.94, 38.97], [-6.55, 4.21, 38.22], [-7.24, 6.94, 35.94], [-10.0, 6.39, 35.22], [-5.52, 5.85, 33.65], [-8.28, 5.3, 32.93], [-8.95, 8.02, 30.71], [-8.31, 5.34, 29.8], [-7.38, 7.16, 28.36], [-6.61, 4.19, 26.83]], "largest_force_eV_per_A": 0.025}, "run_times": ["structure search with the learned potential PET-MAD and D3 (216 atoms): 841 s on 16 vCPUs (AMD EPYC).", "r²SCAN+rVV10 potentials and edges of a bulk crystal in our DFT code (36 atoms): 14 s on 16 vCPUs (AMD EPYC).", "HSE06 band edges of a bulk crystal in our DFT code (36 atoms): 18 s on 60 vCPUs (AMD EPYC).", "r²SCAN+rVV10 relaxation of a slab in our DFT code, 9 runs (72 to 216 atoms): 137 to 9,720 s each on 16 vCPUs (AMD EPYC, Intel Xeon).", "r²SCAN+rVV10 single point of a slab in our DFT code, 3 runs (216 atoms): 1,584 to 2,946 s each on 60 vCPUs (AMD EPYC, Intel Xeon).", "r²SCAN+rVV10 relaxation of a slab in our DFT code, 3 runs (144 atoms): 140 to 190 s each on 16 vCPUs (AMD EPYC, Intel Xeon).", "r²SCAN+rVV10 single point of a slab in our DFT code, 3 runs (144 atoms): 179 to 295 s each on 16 vCPUs (AMD EPYC, Intel Xeon).", "r²SCAN+rVV10 single point of a slab in our DFT code (72 atoms): 149 s on 16 vCPUs (AMD EPYC)."]}